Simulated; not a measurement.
{"formula": "CaPtAg", "space_group": "Imma", "property": "Bader charges", "method": {"name": "r²SCAN, with Bader's analysis of the density", "program": "our DFT code", "known_error": "In our tests on over 100 crystals, our DFT code's and VASP's mean charges of an element differed by 0.01 e in the median, and by about 0.3 e at most, in perchlorates, where our DFT code's match a calculation with all the electrons."}, "notes": ["A Bader charge is not an oxidation state: in a salt it's usually smaller, and in an alloy it also counts how the atoms share the space.", "Our own script averages the atoms' charges, and gives any maximum of the density on a bond between two like atoms of a non-metal or metalloid to those atoms.", "Electrons between the atoms, as in an electride, count as an atom's unless the density has a maximum there.", "The values leave out spin–orbit coupling."], "values": {"mean_charges_e": {"Ca": 1.38, "Pt": -1.07, "Ag": -0.31}, "mean_basin_volumes_Å3": {"Ca": 13.9, "Pt": 25.4, "Ag": 20.2}}, "structure": {"cell": {"a": 5.407, "b": 5.637, "c": 7.82}, "sites": [["Ca", "4e", 0, 0.25, 0.6296], ["Pt", "4a", 0, 0, 0], ["Ag", "4c", 0.25, 0.25, 0.25]], "relaxed_in": "r²SCAN", "starting_structure": "a guess, made by putting other elements into a known structure and scaling its cell"}, "ground_state": {"method": "r²SCAN", "program": "our DFT code", "energy_above_hull_meV_per_atom": 40, "magnetic_order": "none"}, "run_times": {"this_property": ["Our DFT code, r²SCAN single point with Bader charges (6 atoms, 9×9×9 k-mesh): 22 s on 4 vCPUs (AMD EPYC)."]}}